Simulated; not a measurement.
{"formula": "SnNb3(PO4)6", "space_group": "R3", "property": "lattice thermal conductivity", "of": {"temperature_K": 300}, "method": {"name": "harmonic phonons by finite displacements in r²SCAN", "program": "Our DFT code for the forces and phonopy 4.13 for the interpolation, with our own scripts for the force constants and sums", "known_error": "In our tests of r²SCAN, 11 of 136 crystals with a measured structure had an imaginary mode, and in 7 crystals whose lowest mode was at 20i to 73i cm⁻¹, VASP's lay within 9 cm⁻¹ of it."}, "notes": ["Wavevectors q are in the reciprocal axes of the conventional cell.", "The values leave out spin–orbit coupling.", "The remaining notes are on the crystal's structure and ground state.", "r²SCAN can choose the wrong magnetic order, or give one to a crystal that really has none."], "caution": "Some of these results are doubtful; see the notes after them.", "structure": {"cell": {"a": 8.706, "c": 22.192}, "sites": [["Sn", "3a", 0, 0, -0.0005], ["Nb", "3a", 0, 0, 0.216], ["Nb", "3a", 0, 0, 0.4991], ["Nb", "3a", 0, 0, 0.7143], ["P", "9b", 0.0049, 0.2839, 0.1056], ["P", "9b", 0.0022, 0.7153, 0.6076], ["O", "9b", 0.0101, 0.8211, 0.5512], ["O", "9b", 0.0092, 0.819, 0.2651], ["O", "9b", 0.0484, 0.2138, 0.7636], ["O", "9b", 0.0589, 0.2152, 0.0513], ["O", "9b", 0.1546, 0.4757, 0.1162], ["O", "9b", 0.158, 0.4789, 0.8291], ["O", "9b", 0.1637, 0.707, 0.3297], ["O", "9b", 0.1773, 0.7184, 0.6123]], "relaxed_in": "r²SCAN", "starting_structure": "a guess, made by putting other elements into another crystal's structure, and relaxing or resizing it with learned potentials"}, "values": {"conductivity_W_per_m_K": null}, "ground_state": {"method": "r²SCAN", "program": "our DFT code", "energy_above_hull_meV_per_atom": 0, "magnetic_order": "ferromagnetic"}, "notes_on_the_results": {"notes": ["Those differ slightly, which adds to the error of any difference between the runs, and can by itself fail a check.", "No conductivity was calculated, since the Boltzmann equation needs every phonon to be real.", "With so small a gap the electrons are smeared by 0.15 eV, as a metal's are, which can put some of them across it.", "There are imaginary modes at 4 of the 4 wavevectors that were calculated. The lowest calculated mode is 50i cm⁻¹ at q = (1/2, 0, 1/2). It has 81% of its kinetic energy on O and 12% on Nb. O moves furthest. So the crystal would distort at 0 K, unless zero-point motion prevents it. Heat can make such a structure stable, which harmonic phonons can't show.", "The remaining notes are on the crystal's structure and ground state.", "Without a U, the gap in r²SCAN of a compound with moments on an open d shell can be several times too narrow."]}, "run_times": {"this_property": ["Our DFT code, r²SCAN single point, 376 runs (spin-polarised): from 75 s (34 atoms, 128 k-points) to 15 min (34 atoms, 288 k-points) on 16 vCPUs, summing to 35 h.", "Our DFT code, r²SCAN single point, 238 runs (68 atoms, 144 k-points, spin-polarised): 33 min to 2.8 h each on 16 vCPUs, summing to 319 h.", "phonopy, phonon spectrum and thermal properties from given force constants (34 atoms): 6 s on 4 vCPUs (Intel Xeon).", "phonopy, phonon density of states from given force constants (34 atoms): 4 s on 4 vCPUs (Intel Xeon).", "Together these used 5676 vCPU-hours."]}}